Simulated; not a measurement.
{"property": "how strain changes a point defect's energies", "host": "α-quartz", "formula": "SiO2", "defect": "Fe on a site of Si", "symbol": "Fe_Si", "method": "Plane-wave PAW DFT, in a supercell of 144 sites with one k-point away from Γ, Gaussian smearing of 0.01 eV and no symmetry, at 0 K and without vibrations, dispersion or spin–orbit coupling. Each charge starts from its own lowest site, structure and spin, which a search of many sites, rebonded shapes and random moves had found in r²SCAN and HSE06, without strain. HSE06 relaxed the atoms to 0.005 eV/Å without strain, and to 0.01 at each strain of the series. DD-r²SCAN, r²SCAN and HSEsol each moved the atoms again, without strain. Each method has its own lattice and elastic constants, and its cutoff's middle is 510 eV in HSE06, 570 eV in DD-r²SCAN, 570 eV in r²SCAN and 570 eV in HSEsol. DD-r²SCAN is a dielectric-dependent global hybrid on r²SCAN, whose 41.7% of exact exchange is the inverse of r²SCAN's optical permittivity. G₀W₀ gives only the slope of the host's gap, on r²SCAN's orbitals and lattice and among 4×4×2 k-points, and warned that its gap or screening isn't converged. Each relaxed cell was searched for lower electronic states, with an open shell's net spin held. A strained one starts from the unstrained structure and magnetic order, so another form may come lower under strain. Dipoles come from the stress less the perfect supercell's, averaged over the defect's own symmetry. Charged formation energies have Kumagai and Oba's correction, with r²SCAN's static permittivity and its slope in the strain. Their dipoles take the band edge's own slope, in place of the program's estimated offset.", "known_error": "Against measurements, and as a share of their mean size, HSE06 missed the volumes of 12 dopants in Si, Ge, GaAs and diamond by 20% on average, the pressure shifts of 16 levels in Si, Ge, GaAs and InP by 19%, and the traceless dipoles of 6 defects in Si and diamond by 26%, with every clear sign right. Most of those levels' shifts are largely the band's own. No other host was checked, and so no oxide or nitride.", "definitions": "Strain and stress are positive in tension. The conventional cell's a lies along x and its b in the plane of x and y, and tensors are listed as xx, yy, zz, yz, xz and xy. The elastic dipole is minus the formation energy's slope in the strain, with the atoms' chemical potentials fixed. The relaxation volume is that energy's slope in the pressure, where 1 Å³ is 6.24 meV/GPa. It's the crystal's change of volume at a fixed number of sites. An atom's listed neighbours are only its nearest, and may leave out bonds that are over about a tenth longer. A charged defect's values depend on where its electrons go, and have the Fermi level tied to the valence band's top unless they name the conduction band. Where a strain splits either edge, dipoles and slopes take its mean, while the series takes the highest valence state and the lowest conduction one. Under biaxial strain the crystal is a film on the named plane with a free face, and under uniaxial stress a bar along the named direction with free sides, both by linear elasticity. Slopes are for the printed orientation under each equivalent plane or direction. The series takes at each sign the one that lowers the energy most, as if the defect could turn. Each charge is oriented and turned by itself, so the difference of two charges' printed slopes needn't be a level's. The values hold only for the printed form and its copies under the host's symmetry. Any form on an unlike site or along an unlike bond wasn't strained, though it can lie close in energy and have slopes of the other sign.", "notes": ["In this host relaxation volumes, and the slopes that follow from them, can depend on the supercell's size. In r²SCAN a larger supercell changed 5 of 14 tested states' relaxation volumes in this host by 12 to 26%.", "A charged state's volume from the pressure series' energies is rough in this host. A level that involves a strongly relaxed state can depend on the cell. ", "By the search it can also take the charge -2, at which it wasn't strained.", "All the methods share a supercell and k-point that needn't have the host's symmetry. Where an unpaired electron has nearly equal orbitals to choose from, that can pick one or turn the dipole.", "DD-r²SCAN has no value for the charge +1, since its spin was shared out differently."], "host_crystal": {"space_group": "P3_221", "a_b_c_Å": {"HSE06": [4.982, 4.982, 5.467], "DD-r²SCAN": [4.904, 4.904, 5.392], "r²SCAN": [4.919, 4.919, 5.416], "HSEsol": [4.932, 4.932, 5.418]}, "volume_per_atom_Å3": {"HSE06": 13.06, "DD-r²SCAN": 12.48, "r²SCAN": 12.61, "HSEsol": 12.68}, "bulk_modulus_GPa": {"HSE06": 32, "DD-r²SCAN": 36, "r²SCAN": 38, "HSEsol": 31}, "elastic_constants_in_HSE06_GPa": {"C11": 87, "C12": -3, "C13": 7, "C14": 20, "C24": -20, "C33": 94, "C44": 55, "C56": 20, "C66": 45}, "band_gap_eV": {"HSE06": 7.7, "DD-r²SCAN": 10.63, "r²SCAN": 6.61, "HSEsol": 7.73}, "gap_under_pressure_meV_per_GPa": {"HSE06": 105.0, "DD-r²SCAN": 129.0, "r²SCAN": 93.1, "HSEsol": 104.0, "G₀W₀": 77.2}, "dipole_to_add_per_unit_charge_for_the_conduction_band_in_HSE06_eV": [3.5, 3.5, 3.0, 0.0, 0.0, 0.0]}, "states": [{"charge": 1, "net_spin_μB": 3, "structure_in_HSE06": {"point_group_within_0.04_Å": "2", "in_words": "One Fe has 4 O at 1.69 to 1.70 Å, and lies on a site of Si, which in the perfect crystal has 4 neighbours at a mean 1.61 Å. The largest moments, in μB, are 2.56 on Fe, 0.14 on O and 0.14 on O.", "nearest_atoms_Å": ["Fe 0.00 0.00 0.00", "O 0.04 1.17 1.21", "O -0.71 -1.39 0.67", "O -1.03 0.55 -1.21", "O 1.56 -0.08 -0.67"]}, "Bader_charges_and_volumes_in_HSE06": "Fe +2.03 e and 8.1 Å³; the perfect host's O -1.68 e and 18.2 Å³; the perfect host's Si +3.35 e and 2.7 Å³", "elastic_dipole_eV": {"HSE06": [-0.6, -1.2, -1.3, -0.2, -0.4, 0.5], "r²SCAN": [-1.1, -0.9, 0.3, -0.7, -1.1, -0.2], "HSEsol": [-1.0, -1.2, -1.0, -0.4, -0.7, 0.1]}, "relaxation_volume_Å3": {"HSE06": -5.0, "r²SCAN": -2.7, "HSEsol": -5.6}, "relaxation_volume_with_the_Fermi_level_at_the_conduction_band_Å3": {"HSE06": 11.8, "r²SCAN": 12.3, "HSEsol": 11.1}, "slopes_of_the_formation_energy": {"meV_per_%_of_biaxial_strain": {"(0 0 1)": {"HSE06": 16, "r²SCAN": 20, "HSEsol": 21}}, "meV_per_%_of_strain_under_uniaxial_stress": {"[1 0 0], [1 1 0]": {"HSE06": 3, "r²SCAN": 7, "HSEsol": 7}, "[0 1 0]": {"HSE06": 16, "r²SCAN": 11, "HSEsol": 14}}}}, {"charge": 0, "net_spin_μB": 4, "structure_in_HSE06": {"point_group_within_0.04_Å": "1", "in_words": "One Fe has 4 O at 1.74 to 1.76 Å, and lies on a site of Si, which in the perfect crystal has 4 neighbours at a mean 1.61 Å. The host's other largest moves are O by 0.31 Å. The largest moments, in μB, are 3.38 on Fe, 0.14 on O, 0.14 on O and 0.12 on O.", "nearest_atoms_Å": ["Fe 0.00 0.00 0.00", "O -0.79 1.40 -0.66", "O 1.61 0.05 0.65", "O 0.15 -1.10 -1.36", "O -1.01 -0.43 1.37"]}, "Bader_charges_and_volumes_in_HSE06": "Fe +2.03 e and 8.8 Å³", "elastic_dipole_eV": {"HSE06": [1.8, -0.1, 2.4, 0.7, -1.3, -1.7], "DD-r²SCAN": [1.9, 0.2, 2.7, 0.6, -1.1, -1.5], "r²SCAN": [2.0, 0.6, 3.0, 0.6, -1.0, -1.2], "HSEsol": [1.6, 0.0, 2.5, 0.7, -1.2, -1.3]}, "relaxation_volume_Å3": {"HSE06": 6.5, "DD-r²SCAN": 6.7, "r²SCAN": 7.5, "HSEsol": 6.6}, "slopes_of_the_formation_energy": {"meV_per_%_of_biaxial_strain": {"(0 0 1)": {"HSE06": -13, "DD-r²SCAN": -17, "r²SCAN": -20, "HSEsol": -13}}, "meV_per_%_of_strain_under_uniaxial_stress": {"[1 0 0], [0 1 0]": {"HSE06": -14, "DD-r²SCAN": -15, "r²SCAN": -14, "HSEsol": -11}, "[1 1 0]": {"HSE06": 9, "DD-r²SCAN": 8, "r²SCAN": 4, "HSEsol": 6}}}}, {"charge": -1, "net_spin_μB": 5, "structure_in_HSE06": {"point_group_within_0.04_Å": "2", "in_words": "One Fe has 4 O at 1.83 to 1.84 Å, and lies on a site of Si, which in the perfect crystal has 4 neighbours at a mean 1.61 Å. The host's other largest moves are O by 0.36 Å and O by 0.36 Å. The largest moments, in μB, are 4.19 on Fe, 0.17 on O, 0.17 on O and 0.17 on O.", "nearest_atoms_Å": ["Fe 0.00 0.00 0.00", "O -0.68 -1.58 0.63", "O 1.71 -0.20 -0.63", "O 0.02 1.25 1.35", "O -1.09 0.60 -1.35"]}, "Bader_charges_and_volumes_in_HSE06": "Fe +1.95 e and 9.4 Å³", "elastic_dipole_eV": {"HSE06": [4.6, 1.9, 2.0, 0.5, 0.9, 2.3], "DD-r²SCAN": [5.1, 2.3, 2.4, 0.5, 0.9, 2.4], "r²SCAN": [4.7, 2.3, 2.3, 0.5, 0.8, 2.1], "HSEsol": [4.4, 1.9, 1.8, 0.5, 0.9, 2.1]}, "relaxation_volume_Å3": {"HSE06": 14.3, "DD-r²SCAN": 14.9, "r²SCAN": 13.4, "HSEsol": 14.4}, "relaxation_volume_with_the_Fermi_level_at_the_conduction_band_Å3": {"HSE06": -2.5, "DD-r²SCAN": -5.8, "r²SCAN": -1.5, "HSEsol": -2.3}, "slopes_of_the_formation_energy": {"meV_per_%_of_biaxial_strain": {"(0 0 1)": {"HSE06": -61, "DD-r²SCAN": -70, "r²SCAN": -65, "HSEsol": -61}}, "meV_per_%_of_strain_under_uniaxial_stress": {"[1 0 0], [1 1 0]": {"HSE06": -41, "DD-r²SCAN": -44, "r²SCAN": -39, "HSEsol": -39}, "[0 1 0]": {"HSE06": -5, "DD-r²SCAN": -2, "r²SCAN": -3, "HSEsol": -4}}}}], "levels": [{"transition": "(+1/0)", "above_the_valence_band_eV": {"HSE06": 0.45, "r²SCAN": 0.38, "HSEsol": 0.56}, "growth_of_its_distance_from_the_valence_band_meV_per_GPa": {"HSE06": 72, "r²SCAN": 63, "HSEsol": 76}, "growth_of_its_distance_from_the_conduction_band_meV_per_GPa": {"HSE06": 33, "r²SCAN": 30, "HSEsol": 28}}, {"transition": "(0/-1)", "above_the_valence_band_eV": {"HSE06": 2.26, "DD-r²SCAN": 3.0, "r²SCAN": 2.1, "HSEsol": 2.39}, "growth_of_its_distance_from_the_valence_band_meV_per_GPa": {"HSE06": 49, "DD-r²SCAN": 51, "r²SCAN": 37, "HSEsol": 49}, "growth_of_its_distance_from_the_conduction_band_meV_per_GPa": {"HSE06": 56, "DD-r²SCAN": 78, "r²SCAN": 56, "HSEsol": 55}}], "agreement_of_the_methods": "Each of the defect's volumes and slopes has 3 to 4 methods. Of the 16 that aren't close to zero, they agree on every sign, and their range is a median 23% of the largest size. They agree on the order of the charges' volumes.", "series_in_HSE06": {"hydrostatic_pressure": {"volume_change_%": [-1.5, 0.0, 1.5], "pressure_GPa": [0.52, 0.0, -0.45], "band_gap_eV": [7.754, 7.702, 7.649], "charge_+1": {"change_in_formation_energy_meV": [-14, 0, 19], "the_same_at_the_conduction_band_meV": [38, 0, -34], "mean_distance_from_Fe_to_its_4_nearest_O_Å": [1.689, 1.69, 1.691]}, "charge_0": {"change_in_formation_energy_meV": [20, 0, -17], "mean_distance_from_Fe_to_its_4_nearest_O_Å": [1.749, 1.749, 1.75]}, "charge_-1": {"change_in_formation_energy_meV": [44, 0, -44], "mean_distance_from_Fe_to_its_4_nearest_O_Å": [1.836, 1.836, 1.837]}, "(+1/0)_above_the_valence_band_eV": [0.486, 0.452, 0.416], "(0/-1)_above_the_valence_band_eV": [2.285, 2.261, 2.234]}, "biaxial_strain_on_(0 0 1)": {"strain_%": [-2.0, -1.0, 0.0, 1.0, 2.0], "stress_GPa": [-1.82, -0.88, 0.0, 0.78, 1.53], "volume_change_per_unit_strain": 1.85, "band_gap_eV": [7.834, 7.768, 7.702, 7.633, 7.55], "rise_of_the_valence_top_beyond_its_mean_slope_meV": [-1, -1, 0, 4, 21], "charge_+1": {"change_in_formation_energy_meV": [-46, -19, 0, 15, 40], "the_same_at_the_conduction_band_meV": [86, 47, 0, -54, -112], "mean_distance_from_Fe_to_its_4_nearest_O_Å": [1.687, 1.689, 1.69, 1.692, 1.693]}, "charge_0": {"change_in_formation_energy_meV": [30, 14, 0, -11, -17], "mean_distance_from_Fe_to_its_4_nearest_O_Å": [1.747, 1.748, 1.749, 1.751, 1.752]}, "charge_-1": {"change_in_formation_energy_meV": [125, 62, 0, -63, -135], "mean_distance_from_Fe_to_its_4_nearest_O_Å": [1.835, 1.835, 1.836, 1.837, 1.837]}, "(+1/0)_above_the_valence_band_eV": [0.527, 0.484, 0.452, 0.426, 0.395], "(0/-1)_above_the_valence_band_eV": [2.356, 2.309, 2.261, 2.208, 2.143]}, "uniaxial_stress_along_[1 0 0]_unless_another_is_named": {"strain_%": [-1.0, 0.0, 1.0], "stress_GPa": [-0.8, 0.0, 0.8], "volume_change_per_unit_strain": 0.89, "band_gap_eV": [7.733, 7.702, 7.657], "rise_of_the_valence_top_beyond_its_mean_slope_meV": [0, 0, 13], "charge_+1": {"direction": ["[0 1 0]", null, "[1 0 0]"], "change_in_formation_energy_meV": [-15, 0, 13], "the_same_at_the_conduction_band_meV": [15, 0, -32], "mean_distance_from_Fe_to_its_4_nearest_O_Å": [1.69, 1.69, 1.691]}, "charge_0": {"direction": ["[1 1 0]", null, "[1 0 0]"], "change_in_formation_energy_meV": [-8, 0, -15], "mean_distance_from_Fe_to_its_4_nearest_O_Å": [1.749, 1.749, 1.75]}, "charge_-1": {"direction": ["[0 1 0]", null, "[1 0 0]"], "change_in_formation_energy_meV": [5, 0, -57], "mean_distance_from_Fe_to_its_4_nearest_O_Å": [1.836, 1.836, 1.837]}, "(+1/0)_above_the_valence_band_eV": [0.459, 0.452, 0.424], "(0/-1)_above_the_valence_band_eV": [2.274, 2.261, 2.219]}}, "run_times": ["HSE06 relaxation and search for lower states of the perfect supercell, in the DFT code (144 atoms): 24 s on one H200.", "HSE06 relaxation and search for lower states, in the DFT code, 3 runs (144 atoms): 1,682 to 2,574 s each on 8 vCPUs (AMD EPYC 9755).", "HSE06 relaxations and searches for lower states under strain of the perfect supercell, in the DFT code, 2 runs (144 atoms): 36 to 37 s each on one H100.", "HSE06 relaxations and searches for lower states under strain of the perfect supercell, in the DFT code, 3 runs (144 atoms): 38 to 68 s each on one H200.", "HSE06 relaxations and searches for lower states under strain, in the DFT code, 3 runs (144 atoms): 6,974 to 10,543 s each on 8 vCPUs (Intel Xeon).", "DD-r²SCAN relaxation and search for lower states of the perfect supercell, in the DFT code (144 atoms): 47 s on one H200.", "DD-r²SCAN relaxation and search for lower states, in the DFT code, 3 runs (144 atoms): 921 to 18,365 s each on 16 vCPUs (AMD EPYC, Intel Xeon, Intel Xeon 6975P-C).", "r²SCAN relaxation and search for lower states of the perfect supercell, in the DFT code (144 atoms): 97 s on 8 vCPUs (AMD EPYC).", "r²SCAN relaxation and search for lower states, in the DFT code, 3 runs (144 atoms): 174 to 693 s each on 8 vCPUs (Intel Xeon).", "HSEsol relaxation and search for lower states of the perfect supercell, in the DFT code (144 atoms): 46 s on one H200.", "HSEsol relaxation and search for lower states, in the DFT code, 3 runs (144 atoms): 41 to 64 s each on one H100."]}